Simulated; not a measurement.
{"title": "A radical breaks one of a surface atom's bonds (the etchant: Br; the surface: Si(110), with one H on each top Si atom; the site: 1; the bond: to *Si (a back bond); the atom's end groups: Br₃; the atom's bonds to the solid: 1; the atom that the radical attacks: the reacting one; the earlier steps: 2 × HBr)", "sort": "a radical breaks one of a surface atom's bonds", "series": [{"series": "A radical breaks one of a surface atom's bonds (the etchant: Br; the atom's end groups: Br₃; the atom's bonds to the solid: 1; the atom that the radical attacks: the reacting one; the earlier steps: 2 × HBr; the kind of bond: one to the solid)", "what_changes": "the surface and its site", "here": "Si(110), with one H on each top Si atom; site 1; (*Si)SiBr₃; bond to *Si (a back bond)"}, {"series": "A radical breaks one of a surface atom's bonds (the etchant: Br; the surface: Si(110), with one H on each top Si atom; the site: 1; the atom's end groups at first: Br; the atom that the radical attacks: the reacting one; the kind of bond: one to the solid; the earlier steps' gas: HBr)", "what_changes": "the number of earlier steps on that atom, and where an atom has unlike bonds the one that breaks", "here": "2, (*Si)SiBr₃, bond to *Si (a back bond)"}, {"series": "A radical breaks one of a surface atom's bonds (the etchant: X; the surface: Si(110), with one H on each top Si atom; the site: 1; the bond: to *Si (a back bond); the atom's end groups: X₃; the atom's bonds to the solid: 1; the atom that the radical attacks: the reacting one; the earlier steps: 2 × HX)", "what_changes": "the halogen X", "here": "Br"}], "method": "The structures were to be converged with r²SCAN+rVV10 on a slab, in VASP 6.6.1, after any search for them with a learned potential.", "no_result": "The step wasn't searched, since the product of the earlier step (*Si)(*SiH)SiBr₂ + HBr(g) → (*Si)SiBr₃ + *SiH₂ rearranged as it relaxed. ", "run_times": ["r²SCAN+rVV10 relaxation in VASP, with the learned potential PET-MAD choosing the steps (84 atoms): 558 s on 16 vCPUs (AMD EPYC).", "r²SCAN+rVV10 single point in VASP, after a rough start in RPBE, 7 runs (84 to 88 atoms): 206 to 386 s each on 32 vCPUs (AMD EPYC, Intel Xeon).", "search for the lowest product with the learned potential PET-MAD and D3(BJ), 3 runs (86 to 88 atoms): 214 to 366 s each on 16 vCPUs (AMD EPYC).", "r²SCAN+rVV10 relaxation in VASP, with the learned potential PET-MAD choosing the steps, 6 runs (84 to 88 atoms): 258 to 644 s each on 32 vCPUs (AMD EPYC, Intel Xeon).", "r²SCAN+rVV10 relaxation of a molecule in VASP, with the learned potential PET-MAD choosing the steps (2 atoms): 61 s on 8 vCPUs (AMD EPYC).", "r²SCAN+rVV10 single point of a molecule in VASP, after a rough start in RPBE (2 atoms): 95 s on 8 vCPUs (AMD EPYC)."]}